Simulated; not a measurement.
{"material": "Fm-3m Ag(111) on P-3m1 HfS₂(0001)", "family": "metals on semiconductors and insulators", "design": {"substrate": "HfS2", "film": "Ag", "fit": 1}, "method": "One abrupt interface between two stoichiometric slabs in vacuum, at 0 K, with the film strained to the substrate. Indices are on the axes of each space group's standard setting. Each crystal was relaxed beforehand in r²SCAN+rVV10 in VASP. The learned potential PET-MAD ranked its faces and endings, and with D3 chose the arrangement, and but for magnetic metals and some other magnets set the film's thinning and inner displacements and each slab's far face, which DFT holds as they are. r²SCAN+rVV10 in our DFT code (PAW, 480 eV, dipole correction) relaxed up to 6 Å on each side of the interface, and the same atoms of each slab alone, for up to three pairs of endings. The values are those of the pair with the highest work of separation less the cost of its two cuts, which is the potential's less what the bare slabs gain in DFT. Band edges are those of the unstrained bulk crystals in HSE06, plus any spin–orbit shift from r²SCAN in VASP, lined up by the atoms' potentials in each slab's middle, and followed to the interface along any field there.", "check_against_measurements": {"summary": "The barriers were compared with published measurements on 249 pairs, whatever face was measured and with a pair's two barriers related by its measured gap, and were 0.45 eV off for electrons and 0.53 for holes (root mean square), with the largest misses on wide gaps. Their differences between two substrates under one metal beat predicting none, though for electrons only narrowly without the gaps of over 5 eV, but those between two metals on one substrate didn't: they were 0.44 eV off against 0.38, though 70% of those measured at 0.2 eV or more had the right sign. The works were compared with those of 62 pairs, mostly from liquid drops on ceramics or glass and then raised by 28% (the median by which the solid metals' calculated surface energies exceed their liquids' measured surface tensions), and were 0.76 J/m² too high on average, most of all on nitrides, SiC and diamond, and their differences were worse than predicting none (1.04 against 0.54 J/m²). The dipole is unchecked. Where two metals' barriers were calculated to differ by 0.65 eV or more, the measured difference was typically a third of that, so a ranking of metals is the calculation's, and may not hold in real contacts. The 25 electron barriers that were calculated at 0.6 eV or less, with 1.5 eV or more for holes, were 0.5 eV too low on average. About a fifth of the library was added after this comparison: most of its magnets, ordered alloys and semimetals, every crystal of over 24 atoms, and those with Pr, Nd or a noble gas. Eleven electron barriers with those metals, seven of them Cr's, were then 0.77 eV off, or 0.43 without Cr on BN, which was 2.2 eV too low. Three more were stopped unfinished.", "properties": {"electron barrier": {"bar": "missed, with an error in a change of substrate of 0.63 eV, against a bar of 0.40 and 1.31 for predicting no change", "least_change_taken_as_resolved": "0.65 eV"}, "hole barrier": {"bar": "missed, with an error in a change of substrate of 0.80 eV, against a bar of 0.40 and 1.71 for predicting no change", "least_change_taken_as_resolved": "0.8 eV"}}, "failed": {"a barrier's change between two metals on one substrate": "an error of 0.44 eV, against a bar of 0.40 and 0.38 for predicting no change", "work of separation": "an error in a change of 1.04 J/m², against a bar of 0.45 and 0.54 for predicting no change"}}, "warnings": ["Nothing tests how far the two crystals would react in time, or whether this interface could be grown. Other faces, endings or oxygen contents can give very different values."], "caution": "Some of these results are doubtful; see the notes after them.", "substrate": {"formula": "HfS2", "space_group": "P-3m1", "lattice_lengths_A": [3.63, 3.63, 5.885], "face": "(0001)", "cells_in_the_ending": 1, "outer_planes_before_relaxing": "S, Hf at 1.4 Å, S at 2.9 Å", "on_the_relaxed_bare_face": "each element's outermost atom lies at a depth of 0.0 Å for S and 1.4 Å for Hf", "hse06_gap_eV": 1.85, "r2scan_rvv10_gap_without_spin_orbit_coupling_eV": 1.33, "spin_orbit_coupling_included": true, "bare_ionisation_energy_eV": 6.81, "bare_electron_affinity_eV": 4.96}, "film": {"formula": "Ag", "space_group": "Fm-3m", "lattice_lengths_A": [4.083, 4.083, 4.083], "face": "(111)", "cells_in_the_ending": 1, "outer_planes_before_relaxing": "Ag, Ag at 2.4 Å", "note": "The lattice lengths are the unstrained crystal's, and the bare levels the strained film's.", "bare_work_function_eV": 4.7}, "fit": "7 cells of Ag(111) on 4 of HfS₂(0001), with [3-1-2] along [11-20], in 45.6 Å² and 83 atoms; the film is strained by −5.0% and −5.0% in the plane and +4.1% along its normal", "values": {"electron_barrier_eV": 0.22, "hole_barrier_eV": 1.62, "work_of_separation_J_per_m2": 0.68, "shortest_distance_across_A": 2.7, "interface_dipole_eV": -0.48}, "standard_errors": {"electron_barrier_eV": 0.2, "hole_barrier_eV": 0.2, "interface_dipole_eV": 0.2}, "definitions": {"electron_barrier_eV": "The substrate's conduction edge less the Fermi level.", "hole_barrier_eV": "The Fermi level less the substrate's valence edge.", "work_of_separation_J_per_m2": "The energy to part the interface into two relaxed slabs, with the film still strained.", "shortest_distance_across_A": "The shortest distance between an atom of the substrate and one of the film.", "interface_dipole_eV": "How far joining raises the film's levels against the substrate's, from where a common vacuum level puts them.", "standard_errors": "Rough allowances for tied endings, a field in a slab, charge in r²SCAN's bands or a semimetal's gap on the k-mesh. They aren't statistical, and leave out the method's own error."}, "search": ["the learned potential PET-MAD, with D3's dispersion, relaxed 32 placings, and has a work of separation of 0.78 J/m² for this one", "HfS₂ ends, before relaxing and in one cell of its face, in S, Hf at 1.4 Å, S at 2.9 Å"], "other_endings": [], "bonding": "shortest distance across 2.70 Å (Ag–S, the film's atom first); contacts within 1.17 times their covalent radii and 0.7 Å of both atoms' shortest: Ag–S 8.8 per nm² at 2.70–2.91 Å", "structure": {"cell_A": [[7.26, 0.0, 0.0], [-3.63, 6.287, 0.0], [0.0, 0.0, 46.08]], "symbols": "S Hf S S Hf S S Hf S S Hf S S Hf S S Hf S S Hf S S Hf S S Hf S S Hf S S Hf S S Hf S S Hf S S Hf S S Hf S S Hf S Ag Ag Ag Ag Ag Ag Ag Ag Ag Ag Ag Ag Ag Ag Ag Ag Ag Ag Ag Ag Ag Ag Ag Ag Ag Ag Ag Ag Ag Ag Ag Ag Ag Ag Ag", "substrate_atoms": 48, "positions_from_the_learned_potential_A": [[1.81, 1.04, 6.56], [3.62, 6.27, 8.0], [-0.0, 2.09, 9.44], [1.81, 1.05, 12.45], [0.0, 0.0, 13.88], [-0.0, 2.1, 15.32], [1.81, 1.05, 18.33], [0.0, 0.0, 19.77], [-0.0, 2.1, 21.2], [1.82, 1.05, 24.13], [0.01, 0.0, 25.55], [0.02, 2.1, 27.03], [-0.0, 4.18, 6.56], [5.44, 3.13, 8.0], [-1.82, 5.23, 9.44], [-0.0, 4.19, 12.45], [5.44, 3.14, 13.88], [-1.81, 5.24, 15.32], [-0.0, 4.19, 18.33], [5.44, 3.14, 19.77], [-1.81, 5.24, 21.2], [-0.0, 4.2, 24.14], [-1.8, 3.15, 25.57], [-1.81, 5.26, 27.05], [5.44, 1.04, 6.56], [-0.01, 6.27, 8.0], [3.63, 2.09, 9.44], [5.44, 1.05, 12.45], [3.63, 0.0, 13.88], [3.63, 2.1, 15.32], [5.44, 1.05, 18.33], [3.63, 0.0, 19.77], [3.63, 2.1, 21.2], [5.45, 1.06, 24.15], [3.64, 0.01, 25.56], [3.62, 2.11, 27.03], [3.63, 4.18, 6.56], [1.81, 3.13, 8.0], [1.81, 5.23, 9.44], [3.63, 4.19, 12.45], [1.81, 3.14, 13.88], [1.81, 5.24, 15.32], [3.63, 4.19, 18.33], [1.81, 3.14, 19.77], [1.81, 5.24, 21.2], [3.65, 4.2, 24.14], [1.82, 3.15, 25.53], [1.82, 5.24, 27.04], [2.07, 5.51, 39.52], [5.19, 0.72, 37.04], [0.51, 5.81, 34.6], [2.07, 5.51, 32.19], [5.18, 0.7, 29.76], [-0.52, 4.61, 39.52], [-1.04, 6.11, 37.04], [-2.08, 4.91, 34.6], [-0.52, 4.61, 32.17], [-1.06, 6.09, 29.72], [1.56, 2.81, 39.52], [1.04, 4.31, 37.04], [-0.01, 3.11, 34.6], [1.55, 2.82, 32.14], [1.04, 4.31, 29.73], [4.15, 3.71, 39.52], [3.63, 5.21, 37.04], [2.59, 4.01, 34.6], [4.14, 3.71, 32.17], [3.62, 5.2, 29.75], [-1.04, 1.92, 39.52], [-1.56, 3.41, 37.04], [4.66, 2.21, 34.6], [-1.04, 1.92, 32.18], [-1.56, 3.4, 29.75], [1.04, 0.12, 39.52], [0.52, 1.62, 37.04], [6.74, 0.42, 34.6], [1.03, 0.13, 32.16], [0.51, 1.62, 29.71], [3.63, 1.02, 39.52], [3.11, 2.51, 37.04], [2.07, 1.32, 34.6], [3.62, 1.02, 32.16], [3.11, 2.49, 29.7]], "relaxed_positions_A": [[1.81, 1.04, 6.56], [3.62, 6.27, 8.0], [-0.0, 2.09, 9.44], [1.81, 1.05, 12.45], [0.0, 0.0, 13.88], [0.0, 2.1, 15.32], [1.81, 1.05, 18.33], [0.0, 0.0, 19.77], [0.0, 2.1, 21.2], [1.82, 1.05, 24.16], [0.0, 0.0, 25.58], [0.02, 2.09, 27.07], [-0.0, 4.18, 6.56], [5.44, 3.13, 8.0], [-1.82, 5.23, 9.44], [0.0, 4.19, 12.45], [5.44, 3.14, 13.88], [-1.81, 5.24, 15.32], [0.0, 4.19, 18.33], [5.44, 3.14, 19.77], [-1.81, 5.24, 21.2], [0.0, 4.19, 24.16], [-1.81, 3.15, 25.59], [-1.8, 5.24, 27.08], [5.44, 1.04, 6.56], [-0.01, 6.27, 8.0], [3.63, 2.09, 9.44], [5.44, 1.05, 12.45], [3.63, 0.0, 13.88], [3.63, 2.1, 15.32], [5.44, 1.05, 18.33], [3.63, 0.0, 19.77], [3.63, 2.1, 21.2], [5.45, 1.05, 24.17], [3.63, 0.0, 25.58], [3.63, 2.1, 27.07], [3.63, 4.18, 6.56], [1.81, 3.13, 8.0], [1.81, 5.23, 9.44], [3.63, 4.19, 12.45], [1.81, 3.14, 13.88], [1.81, 5.24, 15.32], [3.63, 4.19, 18.33], [1.81, 3.14, 19.77], [1.81, 5.24, 21.2], [3.64, 4.19, 24.16], [1.82, 3.15, 25.56], [1.82, 5.24, 27.07], [2.06, 5.48, 39.51], [5.18, 0.69, 37.04], [0.5, 5.78, 34.6], [2.07, 5.51, 32.19], [5.18, 0.71, 29.78], [-0.53, 4.58, 39.51], [-1.05, 6.08, 37.04], [-2.09, 4.88, 34.6], [-0.52, 4.61, 32.16], [-1.05, 6.09, 29.7], [1.55, 2.78, 39.51], [1.03, 4.28, 37.04], [-0.01, 3.08, 34.6], [1.56, 2.81, 32.14], [1.05, 4.32, 29.72], [4.14, 3.68, 39.51], [3.62, 5.18, 37.04], [2.58, 3.98, 34.6], [4.14, 3.71, 32.16], [3.63, 5.2, 29.75], [-1.05, 1.89, 39.51], [-1.57, 3.38, 37.04], [4.65, 2.19, 34.6], [-1.04, 1.92, 32.17], [-1.56, 3.41, 29.75], [1.03, 0.09, 39.51], [0.51, 1.59, 37.04], [6.73, 0.39, 34.6], [1.03, 0.12, 32.15], [0.51, 1.62, 29.69], [3.62, 0.99, 39.51], [3.1, 2.48, 37.04], [2.06, 1.29, 34.6], [3.62, 1.01, 32.16], [3.12, 2.5, 29.69]], "largest_force_eV_per_A": 0.025}, "notes_on_the_results": {"known_limit": "Against measurements of liquid metals on crystals with a gap, this method's works of separation did worse than predicting no change. They are those of ideal, clean faces, and can be many times the measured ones, above all on diamond, SiC and nitrides. ", "warnings": ["The Fermi level has reached r²SCAN's own conduction band, whose carriers hold it back, so the barriers are less sure. The edges are read just behind the relaxed atoms."]}, "run_times": ["structure search with the learned potential PET-MAD and D3 (83 atoms): 102 s on 16 vCPUs (AMD EPYC).", "r²SCAN+rVV10 potentials and edges of a bulk crystal in our DFT code (3 atoms): 5 s on 16 vCPUs (AMD EPYC).", "HSE06 band edges of a bulk crystal in our DFT code (3 atoms): 8 s on 16 vCPUs (AMD EPYC).", "r²SCAN+rVV10 relaxation of a slab in our DFT code, 3 runs (35 to 83 atoms): 23 to 369 s each on 16 vCPUs (AMD EPYC, Intel Xeon).", "r²SCAN+rVV10 single point of a slab in our DFT code, 3 runs (35 to 83 atoms): 37 to 282 s each on 16 vCPUs (AMD EPYC)."]}